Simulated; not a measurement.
{"property": "nucleation of a metal on a surface: a small cluster, flat against heaped", "metal": "Au", "atoms": 6, "substrate": "monolayer 1T-SnS₂", "series": ["Au clusters on monolayer 1T-SnS₂, by the number of atoms", "Clusters of 6 atoms on monolayer 1T-SnS₂, by the metal", "Clusters of 6 Au atoms, by the substrate"], "slab": "It's one free-standing layer. Its cell has 48 atoms.", "method": "Plane-wave PAW DFT, with a dipole correction, a 2×2 k-mesh and 0.03 eV of Gaussian smearing, from which the energies are extrapolated to none. r²SCAN+rVV10 (cutoff 450 eV) chose the structures. PBEsol (420 eV) and rev-vdW-DF2 (420 eV) relaxed those again wherever they give a value, with no wider search. Each of these has its own lattice constant. HSE06+D3(BJ) (420 eV) gives single points on r²SCAN+rVV10's structures. In the DFT code each final energy had a search for lower electronic states with collinear spins, which doesn't try every magnetic order. There is no spin–orbit, zero-point or thermal term, and no vibrations were calculated. The free atom is in each method's lowest state, which needn't be the real atom's.", "search": "The learned potentials PET-MAD-S v1.6.0 and PET-OMat-S v1.0.0 (with D3) and a third one relaxed 522 random, grown and altered starts, and any that split or came within 4.3 Å of its periodic image was dropped. r²SCAN+rVV10 at 450 eV on a 1×1 k-mesh shifted off Γ began to relax 17 of their low structures, and went on with 6, of which 3 had the full settings. A potential also chose some of the relaxations' steps, but every structure here ends on DFT's own forces (at most 0.06 eV/Å, or 0.08 in the other relaxed methods).", "definitions": "A cluster is heaped if an atom sits on top of others, or stands over 1.2 Å above one and clearly further from the slab, so an upright one counts. Any other is called flat, and can be tilted, puckered or even three-dimensional. Either may be a saddle. One under which a bond of the slab has parted counts apart, as reacted. Reactions, alloying and defects weren't searched for. But for their difference, the energies are of the lower of flat and heaped, and a positive binding is a gain.", "known_errors": "This method missed our own marks against measurements. In r²SCAN+rVV10, dimers' binding on metals had a median error of 47% (0.09 eV; always guessing the measured median gives 34%), too strong in 6 of 14, with the right sign in 10 of 11 changes over 0.1 eV. Lone atoms' binding, nearly all on metals, had a median error of 26% (0.53 eV; always guessing the measured median gives 15%), too strong in 21 of 26, with the right sign in 48 of 62 changes over 0.1 eV. Whether the flat cluster of six is the lower gave the observed wetting in 50 of 59 pairs, and wrongly said 'wets' in 9 and 'does not wet' in 0, while guessing that metals alone are wetted gets 50. No nitride, silica or passivated face was among these. A search of twice the effort from another seed, on 25 random pairs of this sort, ended over 0.1 eV lower for 8 of 129 structures and as much higher for 1 (by at most 1.2 eV, or 11% of that one's binding against free atoms). It found 6 forms that the first hadn't, and missed 3. With a denser mesh (and a metal one layer thicker) or a wider sheet, the binding per atom of 12 clusters of four against free atoms moved by at most 0.09 eV (2%). Heaped less flat moved by at most 0.11 eV (10% of its mean size), but for one case whose new search missed the lowest heap, by 2.0 eV.", "doubts": ["Some of these results are doubtful; see the notes after them."], "energies_eV": {"heaped less flat, for the whole cluster (positive if flat is lower)": {"r²SCAN+rVV10": 0.06, "PBEsol": -0.16, "rev-vdW-DF2": -0.11, "HSE06+D3(BJ)": 0.12}, "binding per atom, against lone adatoms": {"r²SCAN+rVV10": 1.01, "PBEsol": 0.76, "rev-vdW-DF2": 0.76, "HSE06+D3(BJ)": 0.99}, "binding of the last atom, against a lone adatom": {"r²SCAN+rVV10": 1.07, "PBEsol": 1.0, "rev-vdW-DF2": 0.83}, "energy per atom over the bulk metal": {"r²SCAN+rVV10": 1.28, "PBEsol": 1.09, "rev-vdW-DF2": 1.02}, "binding per atom, against free atoms": {"r²SCAN+rVV10": 2.54, "PBEsol": 2.64, "rev-vdW-DF2": 2.35, "HSE06+D3(BJ)": 2.31}, "binding against two clusters, of 4 and 2 atoms": {"r²SCAN+rVV10": 1.77, "PBEsol": 1.88, "rev-vdW-DF2": 1.59, "HSE06+D3(BJ)": 1.73}, "binding against two clusters, of 3 and 3 atoms": {"r²SCAN+rVV10": 1.06, "PBEsol": 0.91, "rev-vdW-DF2": 0.72}}, "agreement_on_the_sign": {"heaped less flat, for the whole cluster (positive if flat is lower)": "the methods disagree", "binding per atom, against lone adatoms": "all 4 methods agree"}, "structures_in_r²SCAN+rVV10": {"surface_cell_ang": [[14.62, 0.0], [7.31, 12.66]], "flat": {"shape": "three-dimensional", "raised_atoms": 0, "distances_between_neighbours_ang": [2.65, 2.65, 2.65, 2.65, 2.65, 2.65, 2.71, 2.71, 2.71], "each_atom's_nearest_in_the_slab_ang": ["S 2.86", "S 2.39", "S 2.74", "S 2.85", "S 2.40", "S 2.39"], "heights_over_the_clean_slab's_highest_atom_but_H_ang": [2.8, 2.02, 2.68, 2.8, 2.03, 2.02], "largest_move_of_a_slab_atom_but_H_ang": 0.07, "bader_charge_e": 0.11, "atoms'_Hirshfeld_moments_muB": [0.0, 0.0, 0.0, 0.0, 0.0, 0.0], "moment_of_the_cell_muB": 0.0, "highest_filled_and_lowest_empty_level_on_the_mesh_from_the_vacuum_eV": [-5.81, -5.38], "binding_within_the_cluster_lifted_off_and_frozen_eV": 12.43, "binding_of_that_frozen_cluster_to_the_slab_eV": 2.79, "distance_to_its_periodic_image_ang": 9.5, "atoms_from_its_middle_ang": ["Au -1.35 0.78 0.41", "Au 2.54 -1.50 -0.37", "Au 1.36 0.78 0.29", "Au 0.01 -1.56 0.41", "Au -2.53 -1.46 -0.36", "Au -0.03 2.95 -0.37"], "nearest_slab_atoms_ang": ["S 3.69 -2.12 -2.37", "S 0.01 4.26 -2.37", "S -3.66 -2.11 -2.38", "S 1.90 1.10 -2.38", "S 0.01 -2.16 -2.38", "S -1.86 1.09 -2.38"]}, "heaped": {"shape": "three-dimensional", "raised_atoms": 2, "distances_between_neighbours_ang": [2.63, 2.64, 2.65, 2.67, 2.7, 2.71, 2.81, 2.82, 2.88, 3.27], "each_atom's_nearest_in_the_slab_ang": ["S 2.32", "S 2.37", "S 3.59", "S 2.41, S 2.73", "S 2.43", "S 4.15"], "heights_over_the_clean_slab's_highest_atom_but_H_ang": [1.9, 1.83, 3.3, 1.59, 1.63, 3.85], "largest_move_of_a_slab_atom_but_H_ang": 0.32, "bader_charge_e": 0.51, "atoms'_Hirshfeld_moments_muB": [0.0, 0.0, 0.0, 0.0, 0.0, 0.0], "moment_of_the_cell_muB": 0.0, "work_function_eV": 4.69, "binding_within_the_cluster_lifted_off_and_frozen_eV": 10.58, "binding_of_that_frozen_cluster_to_the_slab_eV": 4.58, "distance_to_its_periodic_image_ang": 10.5, "atoms_from_its_middle_ang": ["Au -1.24 -1.53 -0.45", "Au 2.03 -1.37 -0.52", "Au 0.51 0.20 0.95", "Au -1.41 1.33 -0.76", "Au 2.21 1.33 -0.72", "Au -2.10 0.03 1.50"], "nearest_slab_atoms_ang": ["S -1.36 -2.87 -2.34", "S 2.33 -2.88 -2.32", "S -1.35 3.18 -2.31", "S 2.29 3.18 -2.30", "S -3.19 0.21 -2.50", "S 4.11 0.21 -2.45", "S 0.41 0.18 -2.64"]}}, "states_in_HSE06+D3(BJ)": {"flat": {"moment_of_the_cell_muB": 0.0, "highest_filled_and_lowest_empty_level_on_the_mesh_from_the_vacuum_eV": [-5.88, -5.2]}, "heaped": {"moment_of_the_cell_muB": 0.5, "work_function_eV": 4.48}, "clean slab": {"band_edges_from_the_vacuum_on_a_3x3_mesh_through_Gamma_eV": [-7.41, -4.94]}, "D3's_part_of_heaped_less_flat_which_can_jump_with_coordination_eV": -0.02}, "lone_adatom": {"binding_against_the_free_atom_eV": {"r²SCAN+rVV10": 1.53, "PBEsol": 1.88, "rev-vdW-DF2": 1.59, "HSE06+D3(BJ)": 1.32}, "in_r²SCAN+rVV10": {"each_atom's_nearest_in_the_slab_ang": ["S 2.51, S 2.51, S 2.51"], "heights_over_the_clean_slab's_highest_atom_but_H_ang": [1.39], "largest_move_of_a_slab_atom_but_H_ang": 0.06, "bader_charge_e": 0.22, "atoms'_Hirshfeld_moments_muB": [0.1], "moment_of_the_cell_muB": 0.5, "work_function_eV": 5.1}}, "free_atom's_unpaired_electrons": {"r²SCAN+rVV10": 1.0, "PBEsol": 1.0, "rev-vdW-DF2": 1.0, "HSE06+D3(BJ)": 1.0}, "bulk_metal_cohesive_energy_eV": {"r²SCAN+rVV10": 3.82, "PBEsol": 3.73, "rev-vdW-DF2": 3.37}, "clean_slab_in_r²SCAN+rVV10": {"band_edges_from_the_vacuum_on_a_3x3_mesh_through_Gamma_eV": [-7.12, -5.16]}, "other_runs": "Those of the lone adatom, the clean slab and the other references are in this pair's record of two atoms, and each smaller cluster's in its own.", "notes_on_the_results": {"doubts": ["With 1 Au a reacted structure lies lower in r²SCAN+rVV10, so the intact ones that the energies use are only metastable."]}, "run_times": ["relaxations with a learned potential, and not DFT, 5 runs (54 atoms): 1 to 16 s each on one shared H100.", "search for a cluster's structures on the learned potential PET-MAD-S v1.6.0 (54 atoms): 196 s on 8 vCPUs (Intel Xeon).", "search for a cluster's structures on the learned potential PET-OMat-S v1.0.0 (54 atoms): 244 s on 8 vCPUs (AMD EPYC).", "r²SCAN+rVV10 points of a first look at a cluster, in the DFT code, 9 runs (54 atoms): 90 to 295 s each on 8 vCPUs (AMD EPYC, AMD EPYC 9755, Intel Xeon).", "r²SCAN+rVV10 points of a first look at a cluster (first steps chosen on PET-MAD-S v1.6.0, corrected to them), in the DFT code, 3 runs (54 atoms): 120 to 287 s each on 8 vCPUs (AMD EPYC 9755, Intel Xeon).", "r²SCAN+rVV10 points of a first look at a cluster (first steps chosen on PET-OMat-S v1.0.0, corrected to them), in the DFT code, 5 runs (54 atoms): 105 to 274 s each on 8 vCPUs (AMD EPYC, AMD EPYC 9755).", "r²SCAN+rVV10 points that relax a cluster, in the DFT code, 2 runs (54 atoms): 25 to 143 s each on 8 vCPUs (AMD EPYC, Intel Xeon).", "r²SCAN+rVV10 points that relax a cluster (first steps chosen on PET-MAD-S v1.6.0, corrected to them), in the DFT code, 2 runs (54 atoms): 87 to 142 s each on 8 vCPUs (AMD EPYC, Intel Xeon).", "r²SCAN+rVV10 points that relax a cluster (first steps chosen on PET-OMat-S v1.0.0, corrected to them), in the DFT code, 2 runs (54 atoms): 44 to 83 s each on 8 vCPUs (AMD EPYC).", "r²SCAN+rVV10 points that relax a cluster, with the search for lower states, in the DFT code (54 atoms): 376 s on 16 vCPUs (AMD EPYC).", "r²SCAN+rVV10 points that relax a cluster, with the search for lower states (first steps chosen on PET-OMat-S v1.0.0, corrected to them), in the DFT code (54 atoms): 296 s on 16 vCPUs (AMD EPYC).", "r²SCAN+rVV10 points that relax a cluster, with the search for lower states (first steps chosen on PET-MAD-S v1.6.0, corrected to them), in the DFT code (54 atoms): 309 s on 16 vCPUs (AMD EPYC).", "PBEsol points that relax a cluster, with the search for lower states, in the DFT code (54 atoms): 102 s on 16 vCPUs (AMD EPYC).", "rev-vdW-DF2 points that relax a cluster, with the search for lower states, in the DFT code (54 atoms): 163 s on 16 vCPUs (AMD EPYC).", "HSE06+D3(BJ) single point of a cluster on its slab, with the search for lower states, in the DFT code, 2 runs (54 atoms): 44 to 95 s each on one H100.", "r²SCAN+rVV10 single points of a cluster lifted off its slab, with the search for lower states, in the DFT code, 2 runs (6 atoms): 135 to 144 s each on 8 vCPUs (Intel Xeon).", "PBEsol points that relax a cluster, with the search for lower states (first steps chosen on PET-OMat-S v1.0.0, corrected to them), in the DFT code (54 atoms): 120 s on 16 vCPUs (AMD EPYC).", "rev-vdW-DF2 points that relax a cluster, with the search for lower states (first steps chosen on PET-OMat-S v1.0.0, corrected to them), in the DFT code (54 atoms): 176 s on 16 vCPUs (Intel Xeon)."]}